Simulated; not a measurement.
{"series": "Interstitials diffusing along the (113) twin boundary of TiSi2 (C54)", "what_changes": "the moving element", "about": "These values are gathered from the members' own records, and the series may have further members that aren't given here. A pair of members is compared in the methods that have both. The methods disagree on it if two put it in opposite orders, each by more than any stated margin, and it's otherwise too close to tell if one is within that margin. Signs are counted likewise. A percentage is null where the mean size is within the margin. Agreement between methods doesn't show that they're right.", "quantities": [{"quantity": "migration barrier in the easiest direction, in eV", "methods_and_checks": ["r²SCAN forms and saddles in the DFT code, from a learned potential's search, with the other methods as single points on those structures, scaled to their own lattices. They're at 0 K, with one defect in a small periodic cell. Each migration barrier counts from the lowest state in its own cell, so a boundary that binds the mover can have a higher one than the crystal and still carry more. A migration barrier leaves out the cost of forming the defect. Antisites weren't sought beside a guest, while one of the host's own defects stands for any small group that was found with that atom less or more. Too few measurements could be compared to pass or fail our migration barriers in conducting compounds. The mean error of r²SCAN was 1.56 eV for 3 loosely measured activation energies of guests in films of TiN (205% of their size, with all of ours too high). Such measurements disagree widely, and a film may have open gaps between its grains."], "members": [{"member": "H as an interstitial", "r²SCAN": 0.89, "PBEsol": 0.9, "RPBE": 0.84}, {"member": "B as an interstitial", "r²SCAN": 1.3, "PBEsol": 1.4, "RPBE": 1.16}, {"member": "C as an interstitial", "r²SCAN": 1.59, "PBEsol": 1.69, "RPBE": 1.61}, {"member": "N as an interstitial", "r²SCAN": 2.05, "PBEsol": 2.02, "RPBE": 1.86}, {"member": "O as an interstitial", "note": "For O as an interstitial, at the boundary: its route along [1-10] passes a form with an atom on another element's site, and such routes weren't sought systematically.", "r²SCAN": 1.59, "PBEsol": 1.65, "RPBE": 1.55}, {"member": "F as an interstitial", "note": "For F as an interstitial, at the boundary: its lowest form also has Si of the clean cell over 0.7 Å from any site, as when the guest pushes an atom aside or takes its place.", "r²SCAN": 1.56, "PBEsol": 1.46, "RPBE": 1.39}, {"member": "the Si interstitial", "note": "This cell has three times the area of our usual one for this boundary, in which a defect can join its own image, so other movers' values in that one aren't strictly comparable.", "r²SCAN": 0.91, "PBEsol": 0.57, "RPBE": 0.69}, {"member": "the Ti interstitial", "note": "For the Ti interstitial, at the boundary: its route along [1-10] passes a form with an atom on another element's site, and such routes weren't sought systematically. For the Ti interstitial, at the boundary: its highest hop along [1-10] moves 4 atoms at once, by 6.3 Å in all, in a cell only 8.3 Å wide, so its barrier may depend on that width.", "r²SCAN": 1.81, "PBEsol": 1.72, "RPBE": 1.62}], "agreement": {"margin": 0.05, "all methods": {"on_each_member's_sign": {"agree": 8, "disagree": 0}, "on_each_pair's_order": {"agree": 23, "disagree": 0, "too_close_to_tell": 5}}, "PBEsol against r²SCAN": {"on_each_member's_sign": {"agree": 8, "disagree": 0}, "on_each_pair's_order": {"agree": 23, "disagree": 0, "too_close_to_tell": 5}, "mean_difference": -0.0363, "mean_absolute_difference_as_percent_of_the_mean_size": 7.1, "mean_absolute_difference_in_changes_between_members_as_percent_of_their_mean_size": 33.8}, "RPBE against r²SCAN": {"on_each_member's_sign": {"agree": 8, "disagree": 0}, "on_each_pair's_order": {"agree": 23, "disagree": 0, "too_close_to_tell": 5}, "mean_difference": -0.123, "mean_absolute_difference_as_percent_of_the_mean_size": 8.7, "mean_absolute_difference_in_changes_between_members_as_percent_of_their_mean_size": 21.3}}}, {"quantity": "segregation energy of the lowest state, in eV (negative where it's bound)", "methods_and_checks": [{"for": ["H as an interstitial", "B as an interstitial", "C as an interstitial", "N as an interstitial", "O as an interstitial", "F as an interstitial", "the Si interstitial"], "about": "r²SCAN forms and saddles in the DFT code, from a learned potential's search, with the other methods as single points on those structures, scaled to their own lattices. They're at 0 K, with one defect in a small periodic cell. Each migration barrier counts from the lowest state in its own cell, so a boundary that binds the mover can have a higher one than the crystal and still carry more. A migration barrier leaves out the cost of forming the defect. Antisites weren't sought beside a guest, while one of the host's own defects stands for any small group that was found with that atom less or more. Too few measurements could be compared to pass or fail our migration barriers in conducting compounds. The mean error of r²SCAN was 1.56 eV for 3 loosely measured activation energies of guests in films of TiN (205% of their size, with all of ours too high). Such measurements disagree widely, and a film may have open gaps between its grains."}, {"for": ["the Ti interstitial"], "about": "r²SCAN forms and saddles in the DFT code, from a learned potential's search, with the other methods as single points on those structures, scaled to their own lattices. They're at 0 K, with one defect in a small periodic cell. Each migration barrier counts from the lowest state in its own cell, so a boundary that binds the mover can have a higher one than the crystal and still carry more. A migration barrier leaves out the cost of forming the defect. Antisites weren't sought beside a guest, while one of the host's own defects stands for any small group that was found with that atom less or more. Too few measurements could be compared to pass or fail our migration barriers in conducting compounds. The mean error of r²SCAN was 1.56 eV for 3 loosely measured activation energies of guests in films of TiN (205% of their size, with all of ours too high). Such measurements disagree widely, and a film may have open gaps between its grains. The perfect crystal's energy, from which a segregation energy counts, is corrected to a cell of 384 sites, by r²SCAN's change there, in every method. "}], "members": [{"member": "H as an interstitial", "r²SCAN": -0.6, "PBEsol": -0.59, "RPBE": -0.57}, {"member": "B as an interstitial", "r²SCAN": -0.74, "PBEsol": -0.85, "RPBE": -0.72}, {"member": "C as an interstitial", "r²SCAN": -1.82, "PBEsol": -1.83, "RPBE": -1.78}, {"member": "N as an interstitial", "r²SCAN": -1.84, "PBEsol": -1.98, "RPBE": -1.74}, {"member": "O as an interstitial", "note": "For O as an interstitial, at the boundary: its route along [1-10] passes a form with an atom on another element's site, and such routes weren't sought systematically.", "r²SCAN": -2.11, "PBEsol": -2.05, "RPBE": -1.97}, {"member": "F as an interstitial", "note": "For F as an interstitial, at the boundary: its lowest form also has Si of the clean cell over 0.7 Å from any site, as when the guest pushes an atom aside or takes its place. For F as an interstitial, in the perfect crystal: its lowest form also has Si of the clean cell over 0.7 Å from any site, as when the guest pushes an atom aside or takes its place.", "r²SCAN": -2.58, "PBEsol": -2.31, "RPBE": -2.37}, {"member": "the Si interstitial", "note": "This cell has three times the area of our usual one for this boundary, in which a defect can join its own image, so other movers' values in that one aren't strictly comparable.", "r²SCAN": -1.99, "PBEsol": -1.84, "RPBE": -1.8}, {"member": "the Ti interstitial", "note": "For the Ti interstitial, at the boundary: its route along [1-10] passes a form with an atom on another element's site, and such routes weren't sought systematically. For the Ti interstitial, at the boundary: its highest hop along [1-10] moves 4 atoms at once, by 6.3 Å in all, in a cell only 8.3 Å wide, so its barrier may depend on that width. For the Ti interstitial, in the perfect crystal: its route in any direction passes a form with an atom on another element's site, and such routes weren't sought systematically.", "r²SCAN": -2.94, "PBEsol": -2.76, "RPBE": -2.66}], "agreement": {"margin": 0.05, "all methods": {"on_each_member's_sign": {"agree": 8, "disagree": 0}, "on_each_pair's_order": {"agree": 25, "disagree": 1, "too_close_to_tell": 2}}, "PBEsol against r²SCAN": {"on_each_member's_sign": {"agree": 8, "disagree": 0}, "on_each_pair's_order": {"agree": 25, "disagree": 1, "too_close_to_tell": 2}, "mean_difference": 0.0513, "mean_absolute_difference_as_percent_of_the_mean_size": 6.4, "mean_absolute_difference_in_changes_between_members_as_percent_of_their_mean_size": 18.2}, "RPBE against r²SCAN": {"on_each_member's_sign": {"agree": 8, "disagree": 0}, "on_each_pair's_order": {"agree": 26, "disagree": 0, "too_close_to_tell": 2}, "mean_difference": 0.126, "mean_absolute_difference_as_percent_of_the_mean_size": 6.9, "mean_absolute_difference_in_changes_between_members_as_percent_of_their_mean_size": 12.1}}}, {"quantity": "migration barrier in the easiest direction less the perfect crystal's, in eV", "methods_and_checks": ["r²SCAN forms and saddles in the DFT code, from a learned potential's search, with the other methods as single points on those structures, scaled to their own lattices. They're at 0 K, with one defect in a small periodic cell. Each migration barrier counts from the lowest state in its own cell, so a boundary that binds the mover can have a higher one than the crystal and still carry more. A migration barrier leaves out the cost of forming the defect. Antisites weren't sought beside a guest, while one of the host's own defects stands for any small group that was found with that atom less or more. Too few measurements could be compared to pass or fail our migration barriers in conducting compounds. The mean error of r²SCAN was 1.56 eV for 3 loosely measured activation energies of guests in films of TiN (205% of their size, with all of ours too high). Such measurements disagree widely, and a film may have open gaps between its grains."], "members": [{"member": "H as an interstitial", "r²SCAN": 0.5, "PBEsol": 0.46, "RPBE": 0.46}, {"member": "B as an interstitial", "r²SCAN": -0.41, "PBEsol": -0.35, "RPBE": -0.44}, {"member": "C as an interstitial", "r²SCAN": 0.62, "PBEsol": 0.75, "RPBE": 0.77}, {"member": "N as an interstitial", "r²SCAN": 1.12, "PBEsol": 1.21, "RPBE": 1.04}, {"member": "O as an interstitial", "note": "For O as an interstitial, at the boundary: its route along [1-10] passes a form with an atom on another element's site, and such routes weren't sought systematically.", "r²SCAN": 1.13, "PBEsol": 1.29, "RPBE": 1.2}, {"member": "F as an interstitial", "note": "For F as an interstitial, at the boundary: its lowest form also has Si of the clean cell over 0.7 Å from any site, as when the guest pushes an atom aside or takes its place. For F as an interstitial, in the perfect crystal: its lowest form also has Si of the clean cell over 0.7 Å from any site, as when the guest pushes an atom aside or takes its place.", "r²SCAN": 1.22, "PBEsol": 1.17, "RPBE": 1.12}, {"member": "the Si interstitial", "note": "This cell has three times the area of our usual one for this boundary, in which a defect can join its own image, so other movers' values in that one aren't strictly comparable.", "r²SCAN": 0.84, "PBEsol": 0.47, "RPBE": 0.6}, {"member": "the Ti interstitial", "note": "For the Ti interstitial, at the boundary: its route along [1-10] passes a form with an atom on another element's site, and such routes weren't sought systematically. For the Ti interstitial, at the boundary: its highest hop along [1-10] moves 4 atoms at once, by 6.3 Å in all, in a cell only 8.3 Å wide, so its barrier may depend on that width. For the Ti interstitial, in the perfect crystal: its route in any direction passes a form with an atom on another element's site, and such routes weren't sought systematically.", "r²SCAN": 0.73, "PBEsol": 0.64, "RPBE": 0.67}], "agreement": {"margin": 0.05, "all methods": {"on_each_member's_sign": {"agree": 8, "disagree": 0}, "on_each_pair's_order": {"agree": 21, "disagree": 4, "too_close_to_tell": 3}}, "PBEsol against r²SCAN": {"on_each_member's_sign": {"agree": 8, "disagree": 0}, "on_each_pair's_order": {"agree": 21, "disagree": 4, "too_close_to_tell": 3}, "mean_difference": -0.0137, "mean_absolute_difference_as_percent_of_the_mean_size": 15.1, "mean_absolute_difference_in_changes_between_members_as_percent_of_their_mean_size": 33.0}, "RPBE against r²SCAN": {"on_each_member's_sign": {"agree": 8, "disagree": 0}, "on_each_pair's_order": {"agree": 23, "disagree": 4, "too_close_to_tell": 1}, "mean_difference": -0.0412, "mean_absolute_difference_as_percent_of_the_mean_size": 11.7, "mean_absolute_difference_in_changes_between_members_as_percent_of_their_mean_size": 23.2}}}, {"quantity": "activation energy of that mover's dilute flux in the easiest direction less the perfect crystal's, in eV (with the segregation energy counted)", "methods_and_checks": [{"for": ["H as an interstitial", "B as an interstitial", "C as an interstitial", "N as an interstitial", "O as an interstitial", "F as an interstitial", "the Si interstitial"], "about": "r²SCAN forms and saddles in the DFT code, from a learned potential's search, with the other methods as single points on those structures, scaled to their own lattices. They're at 0 K, with one defect in a small periodic cell. Each migration barrier counts from the lowest state in its own cell, so a boundary that binds the mover can have a higher one than the crystal and still carry more. A migration barrier leaves out the cost of forming the defect. Antisites weren't sought beside a guest, while one of the host's own defects stands for any small group that was found with that atom less or more. Too few measurements could be compared to pass or fail our migration barriers in conducting compounds. The mean error of r²SCAN was 1.56 eV for 3 loosely measured activation energies of guests in films of TiN (205% of their size, with all of ours too high). Such measurements disagree widely, and a film may have open gaps between its grains."}, {"for": ["the Ti interstitial"], "about": "r²SCAN forms and saddles in the DFT code, from a learned potential's search, with the other methods as single points on those structures, scaled to their own lattices. They're at 0 K, with one defect in a small periodic cell. Each migration barrier counts from the lowest state in its own cell, so a boundary that binds the mover can have a higher one than the crystal and still carry more. A migration barrier leaves out the cost of forming the defect. Antisites weren't sought beside a guest, while one of the host's own defects stands for any small group that was found with that atom less or more. Too few measurements could be compared to pass or fail our migration barriers in conducting compounds. The mean error of r²SCAN was 1.56 eV for 3 loosely measured activation energies of guests in films of TiN (205% of their size, with all of ours too high). Such measurements disagree widely, and a film may have open gaps between its grains. The perfect crystal's energy, from which a segregation energy counts, is corrected to a cell of 384 sites, by r²SCAN's change there, in every method. "}], "members": [{"member": "H as an interstitial", "r²SCAN": -0.1, "PBEsol": -0.14, "RPBE": -0.11}, {"member": "B as an interstitial", "r²SCAN": -1.15, "PBEsol": -1.21, "RPBE": -1.16}, {"member": "C as an interstitial", "r²SCAN": -1.2, "PBEsol": -1.08, "RPBE": -1.01}, {"member": "N as an interstitial", "r²SCAN": -0.72, "PBEsol": -0.77, "RPBE": -0.7}, {"member": "O as an interstitial", "note": "For O as an interstitial, at the boundary: its route along [1-10] passes a form with an atom on another element's site, and such routes weren't sought systematically.", "r²SCAN": -0.97, "PBEsol": -0.76, "RPBE": -0.77}, {"member": "F as an interstitial", "note": "For F as an interstitial, at the boundary: its lowest form also has Si of the clean cell over 0.7 Å from any site, as when the guest pushes an atom aside or takes its place. For F as an interstitial, in the perfect crystal: its lowest form also has Si of the clean cell over 0.7 Å from any site, as when the guest pushes an atom aside or takes its place.", "r²SCAN": -1.36, "PBEsol": -1.14, "RPBE": -1.25}, {"member": "the Si interstitial", "note": "This cell has three times the area of our usual one for this boundary, in which a defect can join its own image, so other movers' values in that one aren't strictly comparable.", "r²SCAN": -1.14, "PBEsol": -1.37, "RPBE": -1.2}, {"member": "the Ti interstitial", "note": "For the Ti interstitial, at the boundary: its route along [1-10] passes a form with an atom on another element's site, and such routes weren't sought systematically. For the Ti interstitial, at the boundary: its highest hop along [1-10] moves 4 atoms at once, by 6.3 Å in all, in a cell only 8.3 Å wide, so its barrier may depend on that width. For the Ti interstitial, in the perfect crystal: its route in any direction passes a form with an atom on another element's site, and such routes weren't sought systematically.", "r²SCAN": -2.21, "PBEsol": -2.12, "RPBE": -1.99}], "agreement": {"margin": 0.05, "all methods": {"on_each_member's_sign": {"agree": 8, "disagree": 0}, "on_each_pair's_order": {"agree": 22, "disagree": 3, "too_close_to_tell": 3}}, "PBEsol against r²SCAN": {"on_each_member's_sign": {"agree": 8, "disagree": 0}, "on_each_pair's_order": {"agree": 22, "disagree": 3, "too_close_to_tell": 3}, "mean_difference": 0.0325, "mean_absolute_difference_as_percent_of_the_mean_size": 11.5, "mean_absolute_difference_in_changes_between_members_as_percent_of_their_mean_size": 27.5}, "RPBE against r²SCAN": {"on_each_member's_sign": {"agree": 8, "disagree": 0}, "on_each_pair's_order": {"agree": 24, "disagree": 1, "too_close_to_tell": 3}, "mean_difference": 0.0825, "mean_absolute_difference_as_percent_of_the_mean_size": 9.3, "mean_absolute_difference_in_changes_between_members_as_percent_of_their_mean_size": 19.8}}}]}